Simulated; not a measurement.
{"series": "Adsorption of Br2 on bare oxides", "what_changes": "the oxide", "about": "These values are gathered from the members' own records, and the series may have further members that aren't given here. A pair of members is compared in the methods that have both. The methods disagree on it if two put it in opposite orders, each by more than any stated margin, and it's otherwise too close to tell if one is within that margin. Signs are counted likewise. A percentage is null where the mean size is within the margin. Agreement between methods doesn't show that they're right.", "quantities": [{"quantity": "adsorption energy, in eV", "methods_and_checks": ["Plane-wave PAW DFT, with one adsorbate in a periodic slab's cell. A learned potential proposed the poses, r²SCAN+rVV10 relaxed the best, and the other functionals took its lowest structure, which they relaxed again on metals and left as it was elsewhere, so another form may be lower in them. Each value is for the lowest structure found in which the adsorbate stays whole, counted from the clean slab and the free adsorbate, and is negative for binding. A member that reacted in every start, or in effect in its lowest structure, is missing. Reactions weren't searched for and no barrier was calculated, so a member with no remark on a lower product may be only metastable too. Members can also differ in their cell, as each one's coverage shows, and unlike surfaces in their slab's thickness and in how fully they're ended."], "members": [{"member": "bare α-Al₂O₃(0001)", "note": "0.7 per nm²; Br bonded to the surface's Al at 2.51 Å; its class is unchecked against measurements", "r²SCAN+rVV10": -0.77, "rev-vdW-DF2": -0.73, "RPBE-D3": -0.72, "HSE06-D3": -0.73, "ωB97M-V": -0.48}, {"member": "bare anatase TiO₂(101)", "note": "0.9 per nm²; Br bonded to the surface's Ti at 3.00 Å; its class is unchecked against measurements", "r²SCAN+rVV10": -0.52, "rev-vdW-DF2": -0.42, "RPBE-D3": -0.42, "HSE06-D3": -0.6, "ωB97M-V": -0.51}, {"member": "bare monoclinic ZrO₂(-111)", "note": "0.8 per nm²; Br bonded to the surface's Zr at 2.77 Å; the search also met a lower product of a reaction, at -1.18 eV in r²SCAN+rVV10; its class is unchecked against measurements", "r²SCAN+rVV10": -0.87, "rev-vdW-DF2": -0.77, "RPBE-D3": -0.67, "HSE06-D3": -0.89, "ωB97M-V": -0.64}, {"member": "bare monoclinic HfO₂(-111)", "note": "0.8 per nm²; Br bonded to the surface's Hf at 2.76 Å; the search also met a lower product of a reaction, at -1.19 eV in r²SCAN+rVV10; its class is unchecked against measurements", "r²SCAN+rVV10": -0.9, "rev-vdW-DF2": -0.77, "RPBE-D3": -0.67, "HSE06-D3": -0.87, "ωB97M-V": -0.66}], "agreement": {"margin": 0.05, "all methods": {"on_each_member's_sign": {"agree": 4, "disagree": 0}, "on_each_pair's_order": {"agree": 2, "disagree": 0, "too_close_to_tell": 4}}, "rev-vdW-DF2 against r²SCAN+rVV10": {"on_each_member's_sign": {"agree": 4, "disagree": 0}, "on_each_pair's_order": {"agree": 3, "disagree": 0, "too_close_to_tell": 3}, "mean_difference": 0.0925, "mean_absolute_difference_as_percent_of_the_mean_size": 12.1, "mean_absolute_difference_in_changes_between_members_as_percent_of_their_mean_size": 21.8}, "RPBE-D3 against r²SCAN+rVV10": {"on_each_member's_sign": {"agree": 4, "disagree": 0}, "on_each_pair's_order": {"agree": 3, "disagree": 0, "too_close_to_tell": 3}, "mean_difference": 0.145, "mean_absolute_difference_as_percent_of_the_mean_size": 19.0, "mean_absolute_difference_in_changes_between_members_as_percent_of_their_mean_size": 51.6}, "HSE06-D3 against r²SCAN+rVV10": {"on_each_member's_sign": {"agree": 4, "disagree": 0}, "on_each_pair's_order": {"agree": 5, "disagree": 0, "too_close_to_tell": 1}, "mean_difference": -0.0075, "mean_absolute_difference_as_percent_of_the_mean_size": 5.6, "mean_absolute_difference_in_changes_between_members_as_percent_of_their_mean_size": 33.1}, "ωB97M-V against r²SCAN+rVV10": {"on_each_member's_sign": {"agree": 4, "disagree": 0}, "on_each_pair's_order": {"agree": 4, "disagree": 0, "too_close_to_tell": 2}, "mean_difference": 0.193, "mean_absolute_difference_as_percent_of_the_mean_size": 25.2, "mean_absolute_difference_in_changes_between_members_as_percent_of_their_mean_size": 68.5}}}]}